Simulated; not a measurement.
{"formula": "Zr2SiP3", "space_group": "P-4m2", "property": "orbital make-up of the electronic states", "method": {"name": "r²SCAN, with Löwdin's projections of the states", "program": "our DFT code", "known_error": "In our tests on 61 crystals, our DFT code and VASP agreed within 0.05 eV on a centre and 1 point on a share nine times in ten, but another choice of orbitals often changes a share by 10 to 60% of itself, and typically moves a centre by 0.1 eV, or by 0.3 for an early metal's d and 0.7 for a metal's p."}, "notes": ["Our DFT code projects the states on free atoms' orbitals, made orthogonal by Löwdin's method, and our own script averages over energy, so counts and shares are approximate.", "A shell's centre is the mean energy of the middle 80% of its filled states, over all its element's atoms, and its marks are the means around their 10% and 90% points. Its count includes its share of the bonds, so a formally empty shell has one too.", "Energies are from the Fermi level, and states are counted down to −17 eV. A shell may have gaps between its marks, so its centre is a mean and needn't be a level. Weight in a distant band can pull a mark far out, and the centre too.", "Densities of states are of both spins, and are converged to about 5%, except beside narrow peaks and in dips. Those at the Fermi level are averaged over about 0.1 eV, so beside a steep edge they take in its tail.", "The rest of the states lies in shells that aren't named, such as most elements' outer s, or in no orbital, as between the atoms. Most metals' empty p shells aren't projected on, so their neighbours' counts and shares take in part of that weight."], "values": {"filled_shells": {"Zr 4d": {"electrons_per_atom": 3.1, "centre_eV": -2.95, "lower_mark_eV": null, "upper_mark_eV": -0.9}, "Si 3p": {"electrons_per_atom": 2.7, "centre_eV": null, "lower_mark_eV": null, "upper_mark_eV": -1.1}, "P 3p": {"electrons_per_atom": 3.6, "centre_eV": -3.22, "lower_mark_eV": -6.7, "upper_mark_eV": -1.2}}, "states_at_the_fermi_level_per_eV_per_atom": 0.27, "mean_states_per_eV_per_atom_in_ranges_from_the_fermi_level": {"−1.5 to 0 eV": 0.4, "−0.3 to 0 eV": 0.29, "0 to 0.3 eV": 0.24, "0 to 1.5 eV": 0.23}, "shares_at_the_fermi_level_percent": {"P 3p": 44, "Zr 4d": 34, "Si 3p": 10, "the rest": 12}, "states_at_the_fermi_level_per_eV_per_atom_of_its_element": {"Zr 4d": 0.28, "Si 3p": 0.16, "P 3p": 0.23}}, "structure": {"cell": {"a": 3.536, "c": 8.102}, "sites": [["Zr", "2g", 0, 0.5, 0.2694], ["Si", "1a", 0, 0, 0], ["P", "1b", 0.5, 0.5, 0], ["P", "2g", 0, 0.5, 0.6129]], "relaxed_in": "r²SCAN", "starting_structure": "a guess, made by putting other elements into a structure that a learned potential had relaxed, and scaling its cell"}, "ground_state": {"method": "r²SCAN", "program": "our DFT code", "energy_above_hull_meV_per_atom": 105, "magnetic_order": "none"}, "notes_on_the_results": {"notes": ["Part of Si 3p lies far down, among the s bands, which pull its lower mark down to −11.0 eV, and can pull its centre too, which comes out at −4.10 eV, so neither is given as a value.", "Part of Zr 4d lies far down, among the s bands, which pull its lower mark down to −8.5 eV, so that isn't given as a value.", "Within 1.5 eV of the Fermi level the density of states, per eV and atom and averaged over about 0.1 eV, is highest (1.03) at the lower end of that range. Within 1.5 eV of the Fermi level it is lowest (0.16) at +0.70 eV."]}, "run_times": {"this_property": ["Our DFT code, r²SCAN single point with density of states (6 atoms, 500 k-points, 2,888-point k-mesh for the density of states): 35 s on 4 vCPUs (AMD EPYC)."]}}